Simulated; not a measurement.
{"formula": "La2ScPt7P3", "space_group": "I-4m2", "property": "Bader charges", "method": {"name": "r²SCAN, with Bader's analysis of the density", "program": "our DFT code", "known_error": "In our tests on over 100 crystals, our DFT code's and VASP's mean charges of an element differed by 0.01 e in the median, and by about 0.3 e at most, in perchlorates, where our DFT code's match a calculation with all the electrons."}, "notes": ["Sites are numbered by element in the order of the structure's list, and are given only where an element's atoms differ by 0.05 e or more.", "A Bader charge is not an oxidation state: in a salt it's usually smaller, and in an alloy it also counts how the atoms share the space.", "Our own script averages the atoms' charges, and gives any maximum of the density on a bond between two like atoms of a non-metal or metalloid to those atoms.", "Electrons between the atoms, as in an electride, count as an atom's unless the density has a maximum there.", "The values leave out spin–orbit coupling."], "values": {"mean_charges_e": {"La": 1.7, "Sc": 1.75, "Pt": -0.64, "P": -0.23}, "charges_of_unlike_sites_e": {"Pt1": -0.61, "Pt2": -0.8, "Pt3": -0.56, "Pt4": -0.57, "P1": -0.34, "P2": -0.17}, "mean_basin_volumes_Å3": {"La": 19.3, "Sc": 9.5, "Pt": 20.1, "P": 14.6}}, "structure": {"cell": {"a": 4.142, "c": 27.122}, "sites": [["La", "4e", 0, 0, 0.1656], ["Sc", "2a", 0, 0, 0], ["Pt", "2b", 0, 0, 0.5], ["Pt", "4e", 0, 0, 0.2918], ["Pt", "4f", 0, 0.5, 0.0718], ["Pt", "4f", 0, 0.5, 0.5725], ["P", "2c", 0, 0.5, 0.25], ["P", "4e", 0, 0, 0.3813]], "relaxed_in": "r²SCAN", "starting_structure": "a guess, made by putting other elements into another crystal's structure, and relaxing or resizing it with learned potentials"}, "ground_state": {"method": "r²SCAN", "program": "our DFT code", "energy_above_hull_meV_per_atom": 0, "magnetic_order": "none"}, "run_times": {"this_property": ["Our DFT code, r²SCAN single point with Bader charges (13 atoms, 400 k-points): 52 s on 4 vCPUs (AMD EPYC)."]}}